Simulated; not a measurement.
{"reaction": "B(CH3)3 + AlH3 → BH(CH3)2 + AlH2(CH3)", "what": "Exchange of ligands in the gas: CH3 on B changes places with H on the Al of AlH3.", "about": "One reaction of two uncharged molecules in the gas. The first is a precursor for atomic layer or chemical vapour deposition, a fragment of one or the product of its earlier exchanges, and the other a co-reactant, etchant, by-product or radical that it may meet. Such reactions run where doses overlap, and are only analogues of those on a surface. The reaction was listed by rule, so the same pair may react faster in another way, and its molecules may never have been made. Each is taken as a monomer, though some, such as BH3 and many of Al's, dimerise. Formulas show which atoms are joined, and no multiple bonds.", "method": {"program": "PySCF 2.15.1, in Gaussian basis sets with density fitting. Elements beyond Kr have scalar-relativistic core potentials, and lighter ones no relativity.", "search": "The learned potential OrbMol-v2 searched each molecule's shapes, conformers and spins. It sought the path from random guesses with the bonds half made, and by drawing the free molecules together, and followed each saddle down on both sides. Isomers of one complex are taken to interconvert freely.", "structures": "The lowest few forms of each molecule and the lowest path's saddles were relaxed in ωB97X-D3(BJ), in def2-TZVP with def2-SVP on C and H. So were that path's intermediates, and the reactants' complex and the deepest one where the potential binds them by over 34 kJ/mol, in one whole spin. That functional also gave the harmonic vibrations (by finite differences), the dipoles, the Mayer bond orders and the Hirshfeld charges, whose free atoms are spherical, spin-restricted Hartree–Fock ones.", "energies": "Single points on those structures in def2-TZVPD, with no counterpoise correction. ωB97M-V is the main method, and each molecule has the spin that is lowest in it. Open shells are unrestricted, and so is a singlet saddle, pair's complex or molecule with a partly filled d shell, where ωB97X-D3(BJ) finds that lower. Those states were tested for stability only in that functional, from which the others start. The d⁰ molecules of Cr, Ru and Os were tested too, unless a doubt says otherwise, but are taken as open shells only where all four functionals prefer that by 8 kJ/mol or more, since exact exchange favours it. Other singlet molecules are restricted and untested. r²SCAN has no exact exchange, and usually puts barriers too low. Spin–orbit coupling is left out, but for the levels of free O, OH and halogen atoms, which are from separate first-order PBE0 runs in our DFT code.", "CCSD(T)": "On restricted Hartree–Fock orbitals with a frozen core, in def2-TZVPP, plus MP2's change on going to def2-QZVPP. It isn't extrapolated to a complete basis. Transition metals' outer s and p shells, and the d shells of Ga to Br and In to I, are correlated in these valence bases with no counterpoise correction, which overbinds their saddles and complexes (by up to 26 kJ/mol, or 39%, in a few tests in MP2).", "thermal_terms": "Ideal gases at 1 bar, of rigid rotors with unscaled harmonic vibrations, each in one conformer. The entropy of modes under about 100 cm⁻¹ is damped by Grimme's formula. All the methods share these terms.", "rates": "Transition-state theory from the free reactants over each saddle, with Eckart's tunnelling. That is in series with their meeting, as hard spheres 5 Å across, and with the products' parting, by detailed balance with such a meeting (or for a single product, with its falling apart at kT/h). They're forward rates, in the limit of high pressure, with any complex in a steady state. An error of 10 kJ/mol changes one eightfold at 300 °C. The shared entropies' error can be tenfold too, and isn't in the spread."}, "known_errors": ["Against measurements on small molecules, ωB97M-V missed three of our five marks. Its reaction enthalpies are off by 7 kJ/mol on average (8%) in 27 cases with no transition metal, which passed, and by 20 (24%) in 14 with one, which missed. Its 16 rates of abstraction are off threefold on average, which passed. Its 12 other rates are off twentyfold, and their changes between like cases by 106%, which missed. The worst are its only two of transition metals: Ti(NMe2)4 with NH3 is ten million times too slow, for no known reason, and Fe(CO)4 with H2, which changes spin, 20,000 times too fast. Its 20 activation energies are off by 7 kJ/mol (42%), which missed. In that order CCSD(T), which lacks that Ti case, is off by 6%, 16%, elevenfold, eightfold and 21%. Four more cases have no calculated rate. Nearly all the rates are of silanes and germanes, and none is of Mo, W, Ru, Rh or Ir, nor of an exchange between centres, a silylation, an addition to an oxo or a transfer of O.", "In 47 random cases with a rate, most of them small, a separate search from other random starts gave one over ten times higher in 1 (2%), by 300,000 times, and over ten times lower in 2.", "DFT refines only the potential's lowest saddle for a stage, unless that fails. "], "molecules": {"B(CH3)3": {"spin": "singlet", "reacting_bonds": ["B–C 1.58 Å, order 1.19"], "charges_e": ["B +0.20"], "dipole_D": 0.02, "symmetry_number": 6}, "AlH3": {"spin": "singlet", "reacting_bonds": ["Al–H 1.59 Å, order 0.95"], "charges_e": ["Al +0.49"], "dipole_D": 0.0, "symmetry_number": 6}, "BH(CH3)2": {"spin": "singlet", "reacting_bonds": ["B–H 1.21 Å, order 0.98"], "charges_e": ["B +0.19"], "dipole_D": 0.48, "symmetry_number": 2}, "AlH2(CH3)": {"spin": "singlet", "reacting_bonds": ["Al–C 1.95 Å, order 1.07"], "charges_e": ["Al +0.52"], "dipole_D": 0.82, "symmetry_number": 2}}, "reaction_enthalpy_at_298_K_kJ_mol": {"ωB97M-V": 7.9, "PW6B95-D3(BJ)": 6.2, "PBE0-D3(BJ)": 8.4, "r²SCAN-D4": 6.9, "CCSD(T)": 7.8, "range": "2.2 kJ/mol, of values near zero", "signs": "agree"}, "of_which_zero_point_kJ_mol": 2.9, "reaction_entropy_at_298_K_J_mol_K": 33.2, "ωB97M-V_reaction_free_energy_at_1_bar_kJ_mol": {"100 °C": -4.6, "200 °C": -8.2, "300 °C": -11.9, "400 °C": -15.6}, "paths": [{"whole_spin": "singlet", "tries": 64, "path": "The lowest found. A lower one may exist.", "stages": [{"no_barrier": "On the potential the free reactants can fall together into an intermediate with both the old and the new bonds with no barrier. ωB97X-D3(BJ) single points at 22 places on that approach, from +2 to -98 kJ/mol over those molecules in their lowest spins, show none over 4 kJ/mol, though one between two of them wouldn't show, and that functional and basis tend to bind more than ωB97M-V does."}, {"no_barrier": "On the potential the free products can fall together into an intermediate with both the old and the new bonds with no barrier. ωB97X-D3(BJ) single points at 25 places on that approach, from +2 to -103 kJ/mol over those molecules in their lowest spins, show none over 4 kJ/mol, though one between two of them wouldn't show, and that functional and basis tend to bind more than ωB97M-V does."}], "lowest_complexes_found": [{"what": "the products' complex", "enthalpy_over_the_free_reactants_at_298_K_kJ_mol": {"ωB97M-V": -107.1, "PW6B95-D3(BJ)": -118.0, "PBE0-D3(BJ)": -123.1, "r²SCAN-D4": -122.3, "range": "16.0 kJ/mol, 14% of their mean size", "signs": "agree"}, "entropy_at_298_K_J_mol_K": -148.1, "parting": ["B–C 3.52 Å, order 0.00", "Al–H 1.73 Å, order 0.46"], "forming": ["B–H 1.32 Å, order 0.48", "Al–C 1.94 Å, order 1.12"], "other_bonds_between_the_two": ["B–Al 2.20 Å, order 0.35", "B–H 1.32 Å, order 0.48"], "charge_on_the_first_reactants_atoms_e": -0.28}, {"what": "an intermediate with both the old and the new bonds", "enthalpy_over_the_free_reactants_at_298_K_kJ_mol": {"ωB97M-V": -69.2, "PW6B95-D3(BJ)": -77.8, "PBE0-D3(BJ)": -84.5, "r²SCAN-D4": -82.3, "range": "15.3 kJ/mol, 20% of their mean size", "signs": "agree"}, "entropy_at_298_K_J_mol_K": -162.2, "parting": ["B–C 1.73 Å, order 0.80", "Al–H 1.69 Å, order 0.49"], "forming": ["B–H 1.33 Å, order 0.44", "Al–C 2.12 Å, order 0.48"], "other_bonds_between_the_two": ["B–Al 2.21 Å, order 0.33"], "charge_on_the_first_reactants_atoms_e": -0.09}]}], "rates": {"no_saddle": "The methods enter only by the reaction's free energy, so their agreement says nothing of the rate's error.", "°C": [100, 200, 300, 400], "log10_rate_constant_cm3_per_molecule_and_s": {"hard spheres": [-9.4, -9.3, -9.2, -9.2]}, "ωB97M-V_log10_chance_per_collision": [-0.1, -0.1, 0.0, 0.0], "ωB97M-V_limited_at_300_°C_by": "the reactants' meeting, so this is only a ceiling, and the need to line up can make the real rate far lower"}, "run_times": ["search over shapes, conformers and spins, with the learned potential OrbMol-v2, 4 runs (4 to 13 atoms): 13 to 24 s each on 4 vCPUs (AMD EPYC, Intel Xeon).", "ωB97X-D3(BJ) relaxations and vibrations, and single points in four functionals, in PySCF, 4 runs (4 to 13 atoms): 15 to 238 s each on 4 vCPUs (AMD EPYC).", "search for a reaction's path, with the learned potential OrbMol-v2 (17 atoms): 637 s on 16 vCPUs (AMD EPYC).", "ωB97X-D3(BJ) single points along a path, in PySCF, 2 runs (17 atoms): 70 to 109 s each on 8 vCPUs (AMD EPYC).", "ωB97X-D3(BJ) relaxation of a complex, its vibrations, and single points in four functionals, in PySCF, 2 runs (17 atoms): 265 to 371 s each on 8 vCPUs (AMD EPYC).", "CCSD(T) in a triple-zeta basis, and MP2 in that and a quadruple-zeta one, in PySCF (13 atoms): 343 s on 8 vCPUs (AMD EPYC).", "CCSD(T) in a triple-zeta basis, and MP2 in that and a quadruple-zeta one, in PySCF, 3 runs (4 to 10 atoms): 7 to 131 s each on 4 vCPUs (AMD EPYC)."]}